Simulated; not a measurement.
{"reaction": "Pt(MeCp)(CH3)F2 + HF → Pt(MeCp)F3 + CH4", "what": "Protolysis in the gas: the F of HF takes the place of CH3 on Pt, and that leaves with its H.", "abbreviations": {"MeCp": "methylcyclopentadienyl, C6H7"}, "about": "One reaction of two uncharged molecules in the gas. The first is a precursor for atomic layer or chemical vapour deposition, a fragment of one or the product of its earlier exchanges, and the other a co-reactant, etchant, by-product or radical that it may meet. Such reactions run where doses overlap, and are only analogues of those on a surface. The reaction was listed by rule, so the same pair may react faster in another way, and its molecules may never have been made. Each is taken as a monomer, though some, such as BH3 and many of Al's, dimerise. Formulas show which atoms are joined, and no multiple bonds.", "method": {"program": "PySCF 2.15.1, in Gaussian basis sets with density fitting. Elements beyond Kr have scalar-relativistic core potentials, and lighter ones no relativity.", "search": "The learned potential OrbMol-v2 searched each molecule's shapes, conformers and spins. It sought the path from random guesses with the bonds half made, and by drawing the free molecules together, and followed each saddle down on both sides. Isomers of one complex are taken to interconvert freely.", "structures": "The lowest few forms of each molecule and the lowest path's saddles were relaxed in ωB97X-D3(BJ), in def2-TZVP with def2-SVP on C and H. So were that path's intermediates, and the reactants' complex and the deepest one where the potential binds them by over 34 kJ/mol, in one whole spin. That functional also gave the harmonic vibrations (by finite differences), the dipoles, the Mayer bond orders and the Hirshfeld charges, whose free atoms are spherical, spin-restricted Hartree–Fock ones.", "energies": "Single points on those structures in def2-TZVPD, with no counterpoise correction. ωB97M-V is the main method, and each molecule has the spin that is lowest in it. Open shells are unrestricted, and so is a singlet saddle, pair's complex or molecule with a partly filled d shell, where ωB97X-D3(BJ) finds that lower. Those states were tested for stability only in that functional, from which the others start. The d⁰ molecules of Cr, Ru and Os were tested too, unless a doubt says otherwise, but are taken as open shells only where all four functionals prefer that by 8 kJ/mol or more, since exact exchange favours it. Other singlet molecules are restricted and untested. r²SCAN has no exact exchange, and usually puts barriers too low. Spin–orbit coupling is left out, but for the levels of free O, OH and halogen atoms, which are from separate first-order PBE0 runs in our DFT code.", "thermal_terms": "Ideal gases at 1 bar, of rigid rotors with unscaled harmonic vibrations, each in one conformer. The entropy of modes under about 100 cm⁻¹ is damped by Grimme's formula. All the methods share these terms.", "rates": "Transition-state theory from the free reactants over each saddle, with Eckart's tunnelling. That is in series with their meeting, as hard spheres 5 Å across, and with the products' parting, by detailed balance with such a meeting (or for a single product, with its falling apart at kT/h). They're forward rates, in the limit of high pressure, with any complex in a steady state. An error of 10 kJ/mol changes one eightfold at 300 °C. The shared entropies' error can be tenfold too, and isn't in the spread."}, "known_errors": ["Against measurements on small molecules, ωB97M-V missed three of our five marks. Its reaction enthalpies are off by 7 kJ/mol on average (8%) in 27 cases with no transition metal, which passed, and by 20 (24%) in 14 with one, which missed. Its 16 rates of abstraction are off threefold on average, which passed. Its 12 other rates are off twentyfold, and their changes between like cases by 106%, which missed. The worst are its only two of transition metals: Ti(NMe2)4 with NH3 is ten million times too slow, for no known reason, and Fe(CO)4 with H2, which changes spin, 20,000 times too fast. Its 20 activation energies are off by 7 kJ/mol (42%), which missed. In that order CCSD(T), which lacks that Ti case, is off by 6%, 16%, elevenfold, eightfold and 21%. Four more cases have no calculated rate. Nearly all the rates are of silanes and germanes, and none is of Mo, W, Ru, Rh or Ir, nor of an exchange between centres, a silylation, an addition to an oxo or a transfer of O.", "In 47 random cases with a rate, most of them small, a separate search from other random starts gave one over ten times higher in 1 (2%), by 300,000 times, and over ten times lower in 2.", "DFT refines only the potential's lowest saddle for a stage, unless that fails. "], "molecules": {"Pt(MeCp)(CH3)F2": {"spin": "singlet", "reacting_bonds": ["Pt–C 2.04 Å, order 0.91"], "charges_e": ["Pt +0.59"], "dipole_D": 7.55, "symmetry_number": 1}, "HF": {"spin": "singlet", "reacting_bonds": ["H–F 0.93 Å, order 0.97"], "dipole_D": 1.9, "symmetry_number": 1}, "Pt(MeCp)F3": {"spin": "singlet", "reacting_bonds": ["Pt–F 1.95 Å, order 0.68"], "charges_e": ["Pt +0.67"], "dipole_D": 10.79, "symmetry_number": 1}, "CH4": {"spin": "singlet", "reacting_bonds": ["H–C 1.10 Å, order 1.00"], "dipole_D": 0.0, "symmetry_number": 12}}, "reaction_enthalpy_at_298_K_kJ_mol": {"ωB97M-V": 56.0, "PW6B95-D3(BJ)": 49.9, "PBE0-D3(BJ)": 55.5, "r²SCAN-D4": 36.2, "range": "19.8 kJ/mol, 40% of their mean size", "signs": "agree"}, "of_which_zero_point_kJ_mol": 1.4, "reaction_entropy_at_298_K_J_mol_K": -2.2, "ωB97M-V_reaction_free_energy_at_1_bar_kJ_mol": {"100 °C": 56.8, "200 °C": 57.2, "300 °C": 57.8, "400 °C": 58.6}, "paths": [{"whole_spin": "singlet", "tries": 160, "path": "The lowest found. A lower one may exist.", "stages": [{"saddle_between": "the reactants' complex and the products' complex, by descents on the potential, whose saddle is like this one", "imaginary_mode_cm-1": "946i", "enthalpy_over_the_free_reactants_at_298_K_kJ_mol": {"ωB97M-V": 163.6, "PW6B95-D3(BJ)": 156.1, "PBE0-D3(BJ)": 148.4, "r²SCAN-D4": 120.6, "range": "43.0 kJ/mol, 29% of their mean size", "signs": "agree"}, "of_which_zero_point_kJ_mol": -5.8, "entropy_at_298_K_J_mol_K": -143.2, "parting": ["Pt–C 2.24 Å, order 0.51", "H–F 1.33 Å, order 0.29"], "forming": ["Pt–F 2.11 Å, order 0.38", "H–C 1.29 Å, order 0.51"], "other_bonds_between_the_two": ["Pt–H 1.87 Å, order 0.13"], "charge_on_the_first_reactants_atoms_e": 0.21, "structure_Å": "Pt 0.00 0.00 0.00; C -1.19 1.19 1.48; H -0.36 1.69 1.98; H -1.74 1.81 0.76; H -1.92 0.89 2.26; C 2.89 -2.24 -1.10; H 2.33 -2.88 -1.79; H 2.65 -2.56 -0.07; H 3.97 -2.36 -1.24; C 2.48 -0.82 -1.20; C 1.22 -0.35 -1.70; H 0.62 -0.87 -2.45; C 1.13 1.06 -1.35; H 0.54 1.79 -1.92; C 2.43 1.40 -0.74; H 2.67 2.37 -0.30; C 3.23 0.29 -0.68; H 4.19 0.20 -0.17; F 1.42 -0.18 1.34; F -1.45 0.17 -1.29; F -1.12 -1.40 1.12; H -1.23 -0.10 1.40"}], "lowest_complexes_found": [{"what": "the reactants' complex", "enthalpy_over_the_free_reactants_at_298_K_kJ_mol": {"ωB97M-V": -67.0, "PW6B95-D3(BJ)": -63.8, "PBE0-D3(BJ)": -66.7, "r²SCAN-D4": -68.5, "range": "4.7 kJ/mol, 7% of their mean size", "signs": "agree"}, "entropy_at_298_K_J_mol_K": -132.4, "parting": ["Pt–C 2.04 Å, order 0.92", "H–F 0.98 Å, order 0.83"], "forming": ["Pt–F 3.48 Å, order 0.05", "H–C 3.44 Å, order 0.00"], "other_bonds_between_the_two": ["F–H 1.47 Å, order 0.17"], "charge_on_the_first_reactants_atoms_e": 0.16}]}], "rates": {"°C": [100, 200, 300, 400], "log10_rate_constant_cm3_per_molecule_and_s": {"ωB97M-V": [-36.5, -31.6, -28.3, -26.0], "PW6B95-D3(BJ)": [-35.5, -30.8, -27.7, -25.4], "PBE0-D3(BJ)": [-34.4, -29.9, -27.0, -24.8], "r²SCAN-D4": [-30.5, -26.8, -24.4, -22.7], "range": [6.0, 4.8, 3.9, 3.3]}, "ωB97M-V_log10_chance_per_collision": [-27.2, -22.4, -19.1, -16.9], "ωB97M-V_limited_at_300_°C_by": "a saddle", "ωB97M-V_tunnelling_factor_at_the_highest_saddle": [1.9, 1.5, 1.3, 1.2]}, "run_times": ["search over shapes, conformers and spins, with the learned potential OrbMol-v2, 4 runs (2 to 20 atoms): 9 to 153 s each on 4 vCPUs (AMD EPYC, Intel Xeon).", "ωB97X-D3(BJ) relaxations and vibrations, and single points in four functionals, in PySCF (20 atoms): 2,783 s on 16 vCPUs (AMD EPYC).", "ωB97X-D3(BJ) relaxations and vibrations, and single points in four functionals, in PySCF, 2 runs (2 to 5 atoms): 10 to 15 s each on 4 vCPUs (AMD EPYC).", "ωB97X-D3(BJ) relaxations and vibrations, and single points in four functionals, in PySCF (17 atoms): 5,277 s on 8 vCPUs (Intel Xeon).", "search for a reaction's path, with the learned potential OrbMol-v2, 2 runs (22 atoms): 566 to 1,034 s each on 16 vCPUs (AMD EPYC, Intel Xeon).", "ωB97X-D3(BJ) saddle search and vibrations, and single points in four functionals, in PySCF (22 atoms): 2,075 s on 8 vCPUs (AMD EPYC).", "ωB97X-D3(BJ) relaxation of a complex, its vibrations, and single points in four functionals, in PySCF (22 atoms): 4,583 s on 8 vCPUs (AMD EPYC)."]}